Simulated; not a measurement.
{"series": "The 180° wall on (10-10), the zigzag inversion boundary IDB*, in AlN alloyed with Sc, in arrangement 3", "what_changes": "the share of its Al that is replaced", "about": "These values are gathered from the members' own records, and the series may have further members that aren't given here. A pair of members is compared in the methods that have both. The methods disagree on it if two put it in opposite orders, each by more than any stated margin, and it's otherwise too close to tell if one is within that margin. Signs are counted likewise. A percentage is null where the mean size is within the margin. Agreement between methods doesn't show that they're right.", "quantities": [{"quantity": "the wall's energy, in mJ/m²", "methods_and_checks": ["Plane-wave PAW DFT at 0 K in the DFT code. The structures are r²SCAN+rVV10's, and the other methods are single points on those, scaled to their own lattices. No directly measured wall energy was found to check these against."], "members": [{"member": "4.6%", "r²SCAN+rVV10": 241.0, "r²SCAN": 229.0, "PBEsol": 236.0, "LDA": 248.0, "HSE06": 232.0}, {"member": "8.3%", "r²SCAN+rVV10": 237.0, "r²SCAN": 225.0, "PBEsol": 230.0, "LDA": 242.0, "HSE06": 227.0}, {"member": "13.0%", "r²SCAN+rVV10": 221.0, "r²SCAN": 211.0, "PBEsol": 213.0, "LDA": 224.0, "HSE06": 211.0}, {"member": "16.7%", "r²SCAN+rVV10": 228.0, "r²SCAN": 218.0, "PBEsol": 216.0, "LDA": 228.0, "HSE06": 218.0}, {"member": "20.4%", "r²SCAN+rVV10": 231.0, "r²SCAN": 221.0, "PBEsol": 218.0, "LDA": 230.0, "HSE06": 220.0}, {"member": "25.0%", "r²SCAN+rVV10": 217.0, "r²SCAN": 208.0, "PBEsol": 202.0, "LDA": 213.0, "HSE06": 206.0}, {"member": "29.6%", "r²SCAN+rVV10": 221.0, "r²SCAN": 212.0, "PBEsol": 205.0, "LDA": 216.0, "HSE06": 210.0}, {"member": "33.3%", "r²SCAN+rVV10": 213.0, "r²SCAN": 204.0, "PBEsol": 195.0, "LDA": 206.0, "HSE06": 201.0}, {"member": "37.0%", "r²SCAN+rVV10": 194.0, "r²SCAN": 187.0, "PBEsol": 179.0, "LDA": 188.0, "HSE06": 183.0}, {"member": "41.7%", "r²SCAN+rVV10": 202.0, "r²SCAN": 195.0, "PBEsol": 184.0, "LDA": 194.0, "HSE06": 191.0}, {"member": "45.4%", "r²SCAN+rVV10": 207.0, "r²SCAN": 202.0, "PBEsol": 187.0, "LDA": 196.0, "HSE06": 197.0}, {"member": "50.0%", "r²SCAN+rVV10": 179.0, "r²SCAN": 176.0, "PBEsol": 163.0, "LDA": 171.0, "HSE06": 171.0}], "agreement": {"margin": 10.0, "all methods": {"on_each_member's_sign": {"agree": 12, "disagree": 0}, "on_each_pair's_order": {"agree": 42, "disagree": 0, "too_close_to_tell": 24}}, "r²SCAN against r²SCAN+rVV10": {"on_each_member's_sign": {"agree": 12, "disagree": 0}, "on_each_pair's_order": {"agree": 43, "disagree": 0, "too_close_to_tell": 23}, "mean_difference": -8.58, "mean_absolute_difference_as_percent_of_the_mean_size": 4.0, "mean_absolute_difference_in_changes_between_members_as_percent_of_their_mean_size": 14.3}, "PBEsol against r²SCAN+rVV10": {"on_each_member's_sign": {"agree": 12, "disagree": 0}, "on_each_pair's_order": {"agree": 46, "disagree": 0, "too_close_to_tell": 20}, "mean_difference": -13.6, "mean_absolute_difference_as_percent_of_the_mean_size": 6.3, "mean_absolute_difference_in_changes_between_members_as_percent_of_their_mean_size": 25.8}, "LDA against r²SCAN+rVV10": {"on_each_member's_sign": {"agree": 12, "disagree": 0}, "on_each_pair's_order": {"agree": 46, "disagree": 0, "too_close_to_tell": 20}, "mean_difference": -2.92, "mean_absolute_difference_as_percent_of_the_mean_size": 2.5, "mean_absolute_difference_in_changes_between_members_as_percent_of_their_mean_size": 31.5}, "HSE06 against r²SCAN+rVV10": {"on_each_member's_sign": {"agree": 12, "disagree": 0}, "on_each_pair's_order": {"agree": 46, "disagree": 0, "too_close_to_tell": 20}, "mean_difference": -10.3, "mean_absolute_difference_as_percent_of_the_mean_size": 4.8, "mean_absolute_difference_in_changes_between_members_as_percent_of_their_mean_size": 5.6}}}, {"quantity": "the mean barrier to one step of the wall, in mJ/m²", "methods_and_checks": ["Plane-wave PAW DFT at 0 K in the DFT code. The structures are r²SCAN+rVV10's, and the other methods are single points on those, scaled to their own lattices. These barriers are for a periodic cell, and none has been checked against a measurement. In AlN eight defects' effects on one changed by 100% of their mean size, on average, in a cell of twice the area. The wall was held flat, so that all the rows of atoms in one plane reverse together. A wall that moves row by row meets lower barriers."], "members": [{"member": "4.6%", "r²SCAN+rVV10": 530.0, "r²SCAN": 529.0, "PBEsol": 483.0, "LDA": 509.0, "HSE06": 523.0}, {"member": "8.3%", "r²SCAN+rVV10": 530.0, "r²SCAN": 529.0, "PBEsol": 481.0, "LDA": 507.0, "HSE06": 523.0}, {"member": "13.0%", "r²SCAN+rVV10": 516.0, "r²SCAN": 515.0, "PBEsol": 465.0, "LDA": 489.0, "HSE06": 509.0}, {"member": "16.7%", "r²SCAN+rVV10": 475.0, "r²SCAN": 475.0, "PBEsol": 429.0, "LDA": 451.0, "HSE06": 468.0}, {"member": "20.4%", "r²SCAN+rVV10": 459.0, "r²SCAN": 460.0, "PBEsol": 415.0, "LDA": 435.0, "HSE06": 454.0}, {"member": "25.0%", "r²SCAN+rVV10": 383.0, "r²SCAN": 384.0, "PBEsol": 347.0, "LDA": 365.0, "HSE06": 378.0}, {"member": "29.6%", "r²SCAN+rVV10": 321.0, "r²SCAN": 321.0, "PBEsol": 291.0, "LDA": 306.0, "HSE06": 316.0}, {"member": "33.3%", "r²SCAN+rVV10": 311.0, "r²SCAN": 312.0, "PBEsol": 280.0, "LDA": 294.0, "HSE06": 306.0}, {"member": "37.0%", "r²SCAN+rVV10": 278.0, "r²SCAN": 279.0, "PBEsol": 247.0, "LDA": 259.0, "HSE06": 273.0}, {"member": "41.7%", "r²SCAN+rVV10": 259.0, "r²SCAN": 260.0, "PBEsol": 230.0, "LDA": 241.0, "HSE06": 255.0}, {"member": "45.4%", "r²SCAN+rVV10": 214.0, "r²SCAN": 216.0, "PBEsol": 190.0, "LDA": 200.0, "HSE06": 211.0}, {"member": "50.0%", "r²SCAN+rVV10": 150.0, "r²SCAN": 152.0, "PBEsol": 130.0, "LDA": 137.0, "HSE06": 147.0}], "agreement": {"margin": 10.0, "all methods": {"on_each_member's_sign": {"agree": 12, "disagree": 0}, "on_each_pair's_order": {"agree": 64, "disagree": 0, "too_close_to_tell": 2}}, "r²SCAN against r²SCAN+rVV10": {"on_each_member's_sign": {"agree": 12, "disagree": 0}, "on_each_pair's_order": {"agree": 64, "disagree": 0, "too_close_to_tell": 2}, "mean_difference": 0.5, "mean_absolute_difference_as_percent_of_the_mean_size": 0.3, "mean_absolute_difference_in_changes_between_members_as_percent_of_their_mean_size": 0.8}, "PBEsol against r²SCAN+rVV10": {"on_each_member's_sign": {"agree": 12, "disagree": 0}, "on_each_pair's_order": {"agree": 64, "disagree": 0, "too_close_to_tell": 2}, "mean_difference": -36.5, "mean_absolute_difference_as_percent_of_the_mean_size": 9.9, "mean_absolute_difference_in_changes_between_members_as_percent_of_their_mean_size": 7.9}, "LDA against r²SCAN+rVV10": {"on_each_member's_sign": {"agree": 12, "disagree": 0}, "on_each_pair's_order": {"agree": 64, "disagree": 0, "too_close_to_tell": 2}, "mean_difference": -19.4, "mean_absolute_difference_as_percent_of_the_mean_size": 5.3, "mean_absolute_difference_in_changes_between_members_as_percent_of_their_mean_size": 3.4}, "HSE06 against r²SCAN+rVV10": {"on_each_member's_sign": {"agree": 12, "disagree": 0}, "on_each_pair's_order": {"agree": 64, "disagree": 0, "too_close_to_tell": 2}, "mean_difference": -5.25, "mean_absolute_difference_as_percent_of_the_mean_size": 1.4, "mean_absolute_difference_in_changes_between_members_as_percent_of_their_mean_size": 1.1}}}]}